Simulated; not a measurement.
{"material": "R3m MoS₂(0001) on P-6m2 GaSe(0001)", "family": "junctions of semiconductors and insulators", "design": {"substrate": "GaSe", "film": "MoS2 R3m", "fit": 1}, "method": "One abrupt interface between two stoichiometric slabs in vacuum, at 0 K, with the film strained to the substrate. Indices are on the axes of each space group's standard setting. Each crystal was relaxed beforehand in r²SCAN+rVV10 in VASP. The learned potential PET-MAD ranked its faces and endings, and with D3 chose the arrangement, and but for magnetic metals and some other magnets set the film's thinning and inner displacements and each slab's far face, which DFT holds as they are. r²SCAN+rVV10 in our DFT code (PAW, 480 eV, dipole correction) relaxed up to 6 Å on each side of the interface, and the same atoms of each slab alone, for up to three pairs of endings. The values are those of the pair with the highest work of separation less the cost of its two cuts, which is the potential's less what the bare slabs gain in DFT. Band edges are those of the unstrained bulk crystals in HSE06, plus any spin–orbit shift from r²SCAN in VASP, lined up by the atoms' potentials in each slab's middle, and followed to the interface along any field there.", "check_against_measurements": {"summary": "The valence offsets were compared with published measurements on 103 pairs, whatever face was measured, and the conduction offsets on 40, many of them derived from measured gaps. They were 0.91 and 0.93 eV off (root mean square). Half of the valence offsets were within 0.38 eV, but 19 missed by over 1 eV, and the worst by 3.9 eV. Sorted afterwards, those with a face that is said to be made neutral by a partly filled plane, or with a warning of a field, did no better than predicting no change, and those with a gap of over 6 eV were about 1.2 eV off. The work and the dipole are unchecked. About a fifth of the library was added after this comparison: most of its magnets, ordered alloys and semimetals, every crystal of over 24 atoms, and those with Pr, Nd or a noble gas.", "properties": {"valence offset": {"bar": "missed, with a mean error in a change of 0.92 eV, against a bar of 0.35 and 1.76 for predicting no change", "least_change_taken_as_resolved": "0.95 eV"}, "conduction offset": {"bar": "missed, with a mean error in a change of 0.70 eV, against a bar of 0.35 and 1.42 for predicting no change", "least_change_taken_as_resolved": "0.95 eV"}}}, "known_limit": "Our DFT code often warns that a k-mesh, which is shifted off Γ, lacks the crystal's symmetry. For 107 bulk crystals with that warning, the HSE06 gaps were within 0.1 eV of VASP's. Its effect on the slabs is untested.", "warnings": ["Nothing tests how far the two crystals would react in time, or whether this interface could be grown. Other faces, endings or oxygen contents can give very different values."], "substrate": {"formula": "GaSe", "space_group": "P-6m2", "lattice_lengths_A": [3.76, 3.76, 16.028], "face": "(0001)", "cells_in_the_ending": 1, "outer_planes_before_relaxing": "Se, Ga at 1.2 Å", "on_the_relaxed_bare_face": "each element's outermost atom lies at a depth of 0.0 Å for Se and 1.2 Å for Ga", "hse06_gap_eV": 1.78, "r2scan_rvv10_gap_without_spin_orbit_coupling_eV": 1.39, "spin_orbit_coupling_included": true, "bare_ionisation_energy_eV": 5.43, "bare_electron_affinity_eV": 3.65}, "film": {"formula": "MoS2", "space_group": "R3m", "lattice_lengths_A": [3.178, 3.178, 18.608], "face": "(0001)", "cells_in_the_ending": 1, "outer_planes_before_relaxing": "S, Mo at 1.6 Å", "on_the_relaxed_bare_face": "each element's outermost atom lies at a depth of 0.0 Å for S and 1.5 Å for Mo", "note": "The lattice lengths are the unstrained crystal's, and the bare levels the strained film's.", "hse06_gap_eV": 1.41, "r2scan_rvv10_gap_without_spin_orbit_coupling_eV": 1.02, "spin_orbit_coupling_included": true, "bare_ionisation_energy_eV": 5.85, "bare_electron_affinity_eV": 4.44}, "fit": "4 cells of MoS₂(0001) on 3 of GaSe(0001), with [11-20] along [1-100], in 36.7 Å² and 96 atoms; the film is strained by +2.5% and +2.5% in the plane and −1.0% along its normal", "values": {"valence_offset_eV": -0.33, "conduction_offset_eV": -0.7, "work_of_separation_J_per_m2": 0.25, "shortest_distance_across_A": 3.52, "interface_dipole_eV": 0.09, "alignment": "staggered (type II), with the lower conduction edge in MoS₂ and the higher valence edge in GaSe"}, "standard_errors": {"valence_offset_eV": 0.01, "conduction_offset_eV": 0.01, "shortest_distance_across_A": 0.01}, "definitions": {"valence_offset_eV": "The film's valence edge less the substrate's.", "conduction_offset_eV": "The film's conduction edge less the substrate's.", "work_of_separation_J_per_m2": "The energy to part the interface into two relaxed slabs, with the film still strained.", "shortest_distance_across_A": "The shortest distance between an atom of the substrate and one of the film.", "interface_dipole_eV": "How far joining raises the film's levels against the substrate's, from where a common vacuum level puts them.", "standard_errors": "Rough allowances for tied endings, a field in a slab, charge in r²SCAN's bands or a semimetal's gap on the k-mesh. They aren't statistical, and leave out the method's own error."}, "search": ["the learned potential PET-MAD, with D3's dispersion, relaxed 32 placings of 2 pairs of endings, and has a work of separation of 0.30 J/m² for this one", "GaSe ends, before relaxing and in one cell of its face, in Se, Ga at 1.2 Å", "MoS₂ ends, before relaxing and in one cell of its face, in S, Mo at 1.6 Å"], "other_endings": ["in the same DFT with GaSe ending in another arrangement of the same planes, which ranks 0.00 J/m² behind: valence offset −0.35 eV, conduction offset −0.72 eV, dipole +0.09 eV and work of separation 0.25 J/m², with a bare ionisation energy of 5.41 eV for GaSe and S–Se nearest across (its joined cell's furthest atom, of S, moved 0.05 Å)", "another pair of endings ties with the first, in this ranking or in the potential's alone, so its values could have come first"], "bonding": "shortest distance across 3.52 Å (S–Se, the film's atom first); contacts within 1.17 times their covalent radii and 0.7 Å of both atoms' shortest: none", "structure": {"cell_A": [[0.0, 6.512, 0.0], [-5.64, -3.256, 0.0], [0.0, 0.0, 67.2]], "symbols": "Se Ga Ga Se Se Ga Ga Se Se Ga Ga Se Se Ga Ga Se Se Ga Ga Se Se Ga Ga Se Se Ga Ga Se Se Ga Ga Se Se Ga Ga Se Se Ga Ga Se Se Ga Ga Se Se Ga Ga Se S Mo S S Mo S S Mo S S Mo S S Mo S S Mo S S Mo S S Mo S S Mo S S Mo S S Mo S S Mo S S Mo S S Mo S S Mo S S Mo S", "substrate_atoms": 48, "positions_from_the_learned_potential_A": [[-1.88, 1.09, 6.83], [-3.76, 0.0, 7.99], [-3.76, -0.0, 10.43], [-1.88, 1.09, 11.59], [-3.76, -0.0, 14.86], [-3.76, 2.17, 16.02], [-3.76, 2.17, 18.45], [-3.76, -0.0, 19.61], [-1.88, 1.09, 22.87], [-3.76, -0.0, 24.03], [-3.76, -0.0, 26.46], [-1.88, 1.09, 27.62], [-3.76, -0.0, 30.89], [-3.76, 2.17, 32.05], [-3.76, 2.18, 34.49], [-3.75, 0.0, 35.63], [-3.76, -2.17, 6.83], [-0.0, 0.0, 7.99], [-5.64, 3.26, 10.43], [-3.76, -2.17, 11.59], [0.0, 0.0, 14.86], [0.0, 2.17, 16.02], [0.0, 2.17, 18.45], [0.0, 0.0, 19.61], [-3.76, -2.17, 22.87], [0.0, 0.0, 24.03], [0.0, 0.0, 26.46], [-3.76, -2.17, 27.62], [0.0, 0.0, 30.89], [-0.0, 2.17, 32.05], [-0.0, 2.17, 34.49], [-0.0, 0.0, 35.64], [-0.0, 4.34, 6.83], [-1.88, 3.26, 7.99], [-1.88, 3.26, 10.43], [0.0, 4.34, 11.59], [-1.88, 3.26, 14.86], [-1.88, 5.43, 16.02], [-1.88, 5.43, 18.45], [-1.88, 3.26, 19.61], [0.0, 4.34, 22.87], [-1.88, 3.26, 24.03], [-1.88, 3.26, 26.46], [0.0, 4.34, 27.62], [-1.88, 3.26, 30.89], [-1.88, 5.43, 32.04], [-1.88, 5.43, 34.48], [-1.88, 3.26, 35.65], [-1.77, 1.35, 60.37], [-0.83, 2.98, 58.84], [-1.77, 1.35, 57.3], [-3.65, 1.35, 54.28], [-2.71, 2.98, 52.74], [-3.65, 1.35, 51.21], [-2.71, 2.97, 48.14], [-1.77, 1.35, 46.6], [-2.71, 2.97, 45.07], [-1.77, 1.34, 42.06], [-0.84, 2.97, 40.52], [-1.77, 1.34, 38.98], [-1.77, 4.61, 60.37], [-0.83, -0.28, 58.84], [-1.77, 4.61, 57.3], [-3.65, -1.91, 54.28], [-2.71, -0.28, 52.74], [-3.65, -1.91, 51.21], [-2.71, -0.28, 48.14], [-1.77, 4.6, 46.6], [-2.71, -0.28, 45.07], [-1.77, 4.6, 42.06], [-0.83, -0.29, 40.52], [-1.77, 4.61, 38.98], [-4.59, -0.28, 60.37], [-3.65, 1.35, 58.84], [-4.59, -0.28, 57.3], [-0.83, 2.97, 54.28], [-5.53, 1.35, 52.74], [-0.83, 2.97, 51.21], [-5.53, 1.35, 48.14], [-4.59, -0.28, 46.6], [-5.53, 1.35, 45.07], [-4.6, -0.29, 42.06], [-3.65, 1.34, 40.52], [-4.61, -0.29, 38.99], [-4.59, 2.98, 60.37], [-3.65, -1.91, 58.84], [-4.59, 2.98, 57.3], [-0.83, -0.28, 54.28], [-5.53, -1.91, 52.74], [-0.83, -0.28, 51.21], [-5.53, -1.91, 48.14], [-4.59, 2.98, 46.6], [-5.53, -1.91, 45.07], [-4.59, 2.97, 42.06], [-3.66, -1.92, 40.52], [-4.58, 2.96, 38.99]], "relaxed_positions_A": [[-1.88, 1.09, 6.83], [-3.76, 0.0, 7.99], [-3.76, -0.0, 10.43], [-1.88, 1.09, 11.59], [-3.76, 0.0, 14.86], [-3.76, 2.17, 16.02], [-3.76, 2.17, 18.45], [-3.76, 0.0, 19.61], [-1.88, 1.09, 22.87], [-3.76, 0.0, 24.03], [-3.76, 0.0, 26.46], [-1.88, 1.09, 27.62], [-3.76, 0.0, 30.89], [-3.76, 2.17, 32.04], [-3.76, 2.17, 34.47], [-3.75, 0.0, 35.62], [-3.76, -2.17, 6.83], [-0.0, 0.0, 7.99], [-5.64, 3.26, 10.43], [-3.76, -2.17, 11.59], [0.0, 0.0, 14.86], [0.0, 2.17, 16.02], [0.0, 2.17, 18.45], [0.0, 0.0, 19.61], [-3.76, -2.17, 22.87], [0.0, 0.0, 24.03], [0.0, 0.0, 26.46], [-3.76, -2.17, 27.62], [0.0, 0.0, 30.89], [-0.0, 2.17, 32.04], [-0.0, 2.17, 34.47], [-0.0, 0.0, 35.62], [-0.0, 4.34, 6.83], [-1.88, 3.26, 7.99], [-1.88, 3.26, 10.43], [0.0, 4.34, 11.59], [-1.88, 3.26, 14.86], [-1.88, 5.43, 16.02], [-1.88, 5.43, 18.45], [-1.88, 3.26, 19.61], [0.0, 4.34, 22.87], [-1.88, 3.26, 24.03], [-1.88, 3.26, 26.46], [0.0, 4.34, 27.62], [-1.88, 3.26, 30.89], [-1.88, 5.43, 32.04], [-1.88, 5.42, 34.46], [-1.88, 3.26, 35.63], [-1.77, 1.35, 60.41], [-0.84, 2.97, 58.88], [-1.77, 1.35, 57.35], [-3.66, 1.34, 54.32], [-2.72, 2.97, 52.79], [-3.66, 1.34, 51.25], [-2.72, 2.97, 48.18], [-1.78, 1.34, 46.65], [-2.72, 2.97, 45.11], [-1.78, 1.34, 42.07], [-0.84, 2.97, 40.54], [-1.78, 1.34, 39.0], [-1.77, 4.6, 60.41], [-0.84, -0.28, 58.88], [-1.77, 4.6, 57.35], [-3.66, -1.91, 54.32], [-2.72, -0.29, 52.79], [-3.66, -1.91, 51.25], [-2.72, -0.29, 48.18], [-1.78, 4.6, 46.65], [-2.72, -0.29, 45.11], [-1.78, 4.6, 42.07], [-0.83, -0.28, 40.54], [-1.77, 4.61, 39.01], [-4.59, -0.28, 60.41], [-3.66, 1.35, 58.88], [-4.59, -0.28, 57.35], [-0.84, 2.97, 54.32], [-5.54, 1.34, 52.79], [-0.84, 2.97, 51.25], [-5.54, 1.34, 48.18], [-4.6, -0.29, 46.65], [-5.54, 1.34, 45.11], [-4.6, -0.28, 42.07], [-3.66, 1.34, 40.54], [-4.61, -0.29, 39.02], [-4.59, 2.97, 60.41], [-3.66, -1.91, 58.88], [-4.59, 2.98, 57.35], [-0.84, -0.29, 54.32], [-5.54, -1.91, 52.79], [-0.84, -0.29, 51.25], [-5.54, -1.91, 48.18], [-4.6, 2.97, 46.65], [-5.54, -1.91, 45.11], [-4.59, 2.97, 42.07], [-3.66, -1.91, 40.54], [-4.59, 2.97, 39.01]], "largest_force_eV_per_A": 0.014}, "run_times": ["structure search with the learned potential PET-MAD and D3 (96 atoms): 110 s on 16 vCPUs (AMD EPYC).", "r²SCAN+rVV10 potentials and edges of a bulk crystal in our DFT code, 2 runs (3 to 8 atoms): 5 to 9 s each on 16 vCPUs (AMD EPYC).", "HSE06 band edges of a bulk crystal in our DFT code, 2 runs (3 to 8 atoms): 9 to 17 s each on 16 vCPUs (AMD EPYC).", "r²SCAN+rVV10 relaxation of a slab in our DFT code, 5 runs (48 to 96 atoms): 41 to 214 s each on 16 vCPUs (AMD EPYC).", "r²SCAN+rVV10 single point of a slab in our DFT code, 5 runs (48 to 96 atoms): 19 to 118 s each on 16 vCPUs (AMD EPYC)."]}